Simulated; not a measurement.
{"material": "Pm-3m LaAlO₃(110) on P3₁21 Te(10-10)", "family": "junctions of semiconductors and insulators", "design": {"substrate": "Te", "film": "LaAlO3 Pm-3m", "fit": 1}, "method": "One abrupt interface between two stoichiometric slabs in vacuum, at 0 K, with the film strained to the substrate. Indices are on the axes of each space group's standard setting. Each crystal was relaxed beforehand in r²SCAN+rVV10 in VASP. The learned potential PET-MAD ranked its faces and endings, and with D3 chose the arrangement, and but for magnetic metals and some other magnets set the film's thinning and inner displacements and each slab's far face, which DFT holds as they are. r²SCAN+rVV10 in our DFT code (PAW, 480 eV, dipole correction) relaxed up to 6 Å on each side of the interface, and the same atoms of each slab alone, for up to three pairs of endings. The values are those of the pair with the highest work of separation less the cost of its two cuts, which is the potential's less what the bare slabs gain in DFT. Band edges are those of the unstrained bulk crystals in HSE06, plus any spin–orbit shift from r²SCAN in VASP, lined up by the atoms' potentials in each slab's middle, and followed to the interface along any field there.", "check_against_measurements": {"summary": "The valence offsets were compared with published measurements on 103 pairs, whatever face was measured, and the conduction offsets on 40, many of them derived from measured gaps. They were 0.91 and 0.93 eV off (root mean square). Half of the valence offsets were within 0.38 eV, but 19 missed by over 1 eV, and the worst by 3.9 eV. Sorted afterwards, those with a face that is said to be made neutral by a partly filled plane, or with a warning of a field, did no better than predicting no change, and those with a gap of over 6 eV were about 1.2 eV off. The work and the dipole are unchecked. About a fifth of the library was added after this comparison: most of its magnets, ordered alloys and semimetals, every crystal of over 24 atoms, and those with Pr, Nd or a noble gas.", "properties": {"valence offset": {"bar": "missed, with a mean error in a change of 0.92 eV, against a bar of 0.35 and 1.76 for predicting no change", "least_change_taken_as_resolved": "0.95 eV"}, "conduction offset": {"bar": "missed, with a mean error in a change of 0.70 eV, against a bar of 0.35 and 1.42 for predicting no change", "least_change_taken_as_resolved": "0.95 eV"}}}, "warnings": ["Nothing tests how far the two crystals would react in time, or whether this interface could be grown. Other faces, endings or oxygen contents can give very different values."], "caution": "Some of these results are doubtful; see the notes after them.", "substrate": {"formula": "Te", "space_group": "P3_121", "lattice_lengths_A": [4.467, 4.467, 5.95], "face": "(10-10)", "cells_in_the_ending": 1, "outer_planes_before_relaxing": "Te, Te at 1.0 Å, Te at 2.1 Å", "hse06_gap_eV": 0.41, "r2scan_rvv10_gap_without_spin_orbit_coupling_eV": 0.34, "spin_orbit_coupling_included": true, "bare_ionisation_energy_eV": 4.7, "bare_electron_affinity_eV": 4.29}, "film": {"formula": "LaAlO3", "space_group": "Pm-3m", "lattice_lengths_A": [3.775, 3.775, 3.775], "face": "(110)", "cells_in_the_ending": 1, "outer_planes_before_relaxing": "O, LaAlO at 1.3 Å, O₂ at 2.7 Å (the cut goes through a plane of O₂, and leaves it partly filled, with O)", "on_the_relaxed_bare_face": "each element's outermost atom lies at a depth of 0.0 Å for O, 1.0 Å for La and 1.1 Å for Al", "note": "The lattice lengths are the unstrained crystal's, and the bare levels the strained film's.", "hse06_gap_eV": 4.87, "r2scan_rvv10_gap_without_spin_orbit_coupling_eV": 4.0, "spin_orbit_coupling_included": true, "bare_ionisation_energy_eV": 7.48, "bare_electron_affinity_eV": 2.61}, "fit": "4 cells of LaAlO₃(110) on 3 of Te(10-10), with [001] along [1-21-3], in 79.7 Å² and 194 atoms; the film is strained by +2.5% and −3.5% in the plane and +0.6% along its normal", "values": {"valence_offset_eV": -2.65, "conduction_offset_eV": 1.81, "work_of_separation_J_per_m2": 0.37, "shortest_distance_across_A": 2.75, "interface_dipole_eV": 0.13, "alignment": "straddling (type I), with the lower conduction edge in Te and the higher valence edge in Te"}, "standard_errors": {}, "definitions": {"valence_offset_eV": "The film's valence edge less the substrate's.", "conduction_offset_eV": "The film's conduction edge less the substrate's.", "work_of_separation_J_per_m2": "The energy to part the interface into two relaxed slabs, with the film still strained.", "shortest_distance_across_A": "The shortest distance between an atom of the substrate and one of the film.", "interface_dipole_eV": "How far joining raises the film's levels against the substrate's, from where a common vacuum level puts them."}, "search": ["the learned potential PET-MAD, with D3's dispersion, relaxed 32 placings, and has a work of separation of 0.44 J/m² for this one", "Te ends, before relaxing and in one cell of its face, in Te, Te at 1.0 Å, Te at 2.1 Å", "LaAlO₃ ends, before relaxing and in one cell of its face, in O, LaAlO at 1.3 Å, O₂ at 2.7 Å (the cut goes through a plane of O₂, and leaves it partly filled, with O)"], "other_endings": [], "bonding": "shortest distance across 2.75 Å (O–Te, the film's atom first); contacts within 1.17 times their covalent radii and 0.7 Å of both atoms' shortest: La–Te 5.0 per nm² at 3.44–3.98 Å", "structure": {"cell_A": [[4.467, 5.95, 0.0], [-8.933, 5.95, 0.0], [0.0, 0.0, 56.0]], "symbols": "Te Te Te Te Te Te Te Te Te Te Te Te Te Te Te Te Te Te Te Te Te Te Te Te Te Te Te Te Te Te Te Te Te Te Te Te Te Te Te Te Te Te Te Te Te Te Te Te Te Te Te Te Te Te O La Al O O O La Al O O O La Al O O O La Al O O O La Al O O O La Al O O O La Al O O O La Al O O O La Al O O O La Al O O O La Al O O O La Al O O O La Al O O O La Al O O O La Al O O O La Al O O O La Al O O O La Al O O O La Al O O O La Al O O O La Al O O O La Al O O O La Al O O O La Al O O O La Al O O O La Al O O O La Al O O O La Al O O", "substrate_atoms": 54, "positions_from_the_learned_potential_A": [[-1.72, 5.84, 7.13], [-3.4, 7.85, 8.05], [-1.65, 9.83, 9.16], [-3.89, 5.94, 11.05], [-1.18, 7.93, 12.07], [-3.87, 9.92, 13.09], [-1.64, 5.95, 14.91], [-3.42, 7.93, 15.94], [-1.64, 9.92, 16.96], [-3.87, 5.95, 18.78], [-1.18, 7.93, 19.8], [-3.87, 9.92, 20.83], [-1.64, 5.95, 22.65], [-3.42, 7.93, 23.67], [-1.67, 9.94, 24.7], [-3.86, 6.06, 26.46], [-1.19, 8.07, 27.81], [-4.21, 9.92, 28.52], [-6.18, 5.84, 7.13], [1.07, 1.9, 8.05], [2.82, 3.88, 9.16], [-8.36, 5.94, 11.05], [-5.65, 7.93, 12.07], [0.59, 3.97, 13.09], [-6.11, 5.95, 14.91], [1.05, 1.98, 15.94], [2.83, 3.97, 16.96], [-8.34, 5.95, 18.78], [-5.65, 7.93, 19.8], [0.59, 3.97, 20.83], [-6.11, 5.95, 22.65], [1.05, 1.98, 23.67], [2.79, 3.98, 24.71], [-8.48, 5.93, 26.54], [-5.81, 7.9, 27.42], [0.76, 3.86, 28.59], [2.75, 5.84, 7.13], [1.07, 7.85, 8.05], [-1.65, 3.88, 9.16], [0.57, 5.94, 11.05], [-1.18, 1.98, 12.07], [-3.87, 3.97, 13.09], [2.83, 5.95, 14.91], [1.05, 7.93, 15.94], [-1.64, 3.97, 16.96], [0.59, 5.95, 18.78], [-1.18, 1.98, 19.8], [-3.87, 3.97, 20.83], [2.83, 5.95, 22.65], [1.05, 7.93, 23.67], [-1.62, 3.95, 24.68], [0.54, 6.09, 26.76], [-1.17, 1.97, 27.8], [-3.79, 4.16, 28.48], [-1.23, 5.61, 48.87], [-0.9, 7.64, 47.89], [0.0, 4.74, 47.8], [1.39, 6.04, 48.0], [1.29, 3.9, 46.61], [-0.9, 5.33, 46.35], [1.28, 6.11, 45.13], [-2.09, 6.13, 45.16], [-0.99, 7.63, 45.16], [-1.01, 5.41, 43.76], [1.23, 3.91, 43.85], [-5.44, 10.59, 42.47], [0.15, 4.64, 42.47], [1.26, 6.13, 42.47], [1.27, 3.9, 41.13], [-0.97, 5.38, 41.13], [1.26, 6.13, 39.79], [-6.55, 9.1, 39.79], [-5.44, 10.59, 39.79], [-0.97, 5.38, 38.44], [1.26, 3.9, 38.45], [-5.44, 10.59, 37.1], [0.15, 4.64, 37.1], [1.26, 6.13, 37.1], [1.22, 3.9, 35.72], [-1.01, 5.4, 35.82], [1.27, 6.11, 34.43], [-6.55, 9.1, 34.41], [3.46, 4.66, 34.43], [-0.87, 5.33, 33.24], [1.33, 3.88, 32.93], [-5.38, 10.62, 31.69], [0.01, 4.73, 31.76], [1.38, 6.04, 31.6], [-1.25, 5.59, 30.72], [-5.69, 8.58, 48.87], [-5.37, 10.61, 47.89], [-4.46, 7.71, 47.8], [-3.08, 9.02, 48.0], [-3.18, 6.87, 46.61], [-5.37, 8.3, 46.35], [-3.18, 9.08, 45.13], [-6.56, 9.11, 45.16], [3.48, 4.65, 45.16], [-5.48, 8.39, 43.76], [-3.24, 6.89, 43.85], [-0.97, 7.61, 42.47], [-4.32, 7.61, 42.47], [-3.2, 9.1, 42.47], [-3.2, 6.87, 41.13], [-5.44, 8.36, 41.13], [-3.2, 9.1, 39.79], [-2.08, 6.13, 39.79], [-0.97, 7.61, 39.79], [-5.43, 8.36, 38.44], [-3.2, 6.87, 38.45], [-0.97, 7.61, 37.1], [-4.32, 7.61, 37.1], [-3.2, 9.1, 37.1], [-3.25, 6.88, 35.72], [-5.48, 8.38, 35.82], [-3.17, 9.09, 34.45], [-2.08, 6.13, 34.42], [-0.99, 7.63, 34.45], [-5.33, 8.32, 33.25], [-3.14, 6.87, 32.96], [-0.92, 7.64, 31.6], [-4.43, 7.7, 31.82], [-3.07, 9.02, 31.58], [-5.63, 8.54, 30.73], [-3.46, 2.63, 48.87], [-3.14, 4.66, 47.89], [-2.23, 1.76, 47.8], [-0.84, 3.06, 48.0], [-0.95, 0.92, 46.61], [-3.14, 2.35, 46.35], [-0.95, 3.13, 45.13], [-4.32, 3.16, 45.16], [-3.22, 4.65, 45.16], [-3.24, 2.44, 43.76], [-1.0, 0.94, 43.85], [-7.67, 7.61, 42.47], [-2.08, 1.66, 42.47], [-0.97, 3.15, 42.47], [-0.97, 0.92, 41.13], [-3.2, 2.41, 41.13], [-0.97, 3.15, 39.79], [-8.78, 6.13, 39.79], [-7.67, 7.61, 39.79], [-3.2, 2.41, 38.44], [-0.97, 0.92, 38.45], [-7.67, 7.61, 37.1], [-2.08, 1.66, 37.1], [-0.97, 3.15, 37.1], [-0.99, 0.95, 35.72], [-3.24, 2.44, 35.81], [-0.95, 3.14, 34.43], [-8.79, 6.13, 34.41], [-7.67, 7.62, 34.39], [-3.14, 2.34, 33.23], [-0.93, 0.9, 32.95], [-7.6, 7.66, 31.63], [-2.22, 1.75, 31.79], [-0.88, 3.08, 31.67], [-3.42, 2.59, 30.7], [-7.93, 5.61, 48.87], [-7.6, 7.64, 47.89], [-6.7, 4.74, 47.8], [-5.31, 6.04, 48.0], [-5.41, 3.9, 46.61], [-7.6, 5.33, 46.35], [-5.42, 6.11, 45.13], [-8.79, 6.13, 45.16], [1.24, 1.68, 45.16], [-7.71, 5.41, 43.76], [-5.47, 3.91, 43.85], [-3.2, 4.64, 42.47], [-6.55, 4.64, 42.47], [-5.44, 6.13, 42.47], [-5.43, 3.9, 41.13], [-7.67, 5.38, 41.13], [-5.44, 6.13, 39.79], [-4.32, 3.15, 39.79], [-3.2, 4.64, 39.79], [-7.67, 5.38, 38.44], [-5.44, 3.9, 38.45], [-3.2, 4.64, 37.1], [-6.55, 4.64, 37.1], [-5.44, 6.13, 37.1], [-5.46, 3.92, 35.73], [-7.7, 5.41, 35.81], [-5.42, 6.12, 34.45], [-4.32, 3.15, 34.42], [-3.21, 4.65, 34.4], [-7.63, 5.3, 33.23], [-5.41, 3.87, 32.96], [-3.14, 4.66, 31.74], [-6.67, 4.73, 31.8], [-5.32, 6.06, 31.7], [-7.85, 5.61, 30.69]], "relaxed_positions_A": [[-1.72, 5.84, 7.13], [-3.4, 7.85, 8.05], [-1.65, 9.83, 9.16], [-3.89, 5.94, 11.05], [-1.18, 7.93, 12.07], [-3.87, 9.92, 13.09], [-1.64, 5.95, 14.91], [-3.42, 7.93, 15.94], [-1.64, 9.92, 16.96], [-3.87, 5.95, 18.78], [-1.18, 7.93, 19.8], [-3.87, 9.92, 20.83], [-1.64, 5.95, 22.65], [-3.42, 7.93, 23.67], [-1.64, 9.95, 24.67], [-3.83, 5.99, 26.42], [-1.28, 7.98, 27.66], [-4.16, 9.9, 28.43], [-6.18, 5.84, 7.13], [1.07, 1.9, 8.05], [2.82, 3.88, 9.16], [-8.36, 5.94, 11.05], [-5.65, 7.93, 12.07], [0.59, 3.97, 13.09], [-6.11, 5.95, 14.91], [1.05, 1.98, 15.94], [2.83, 3.97, 16.96], [-8.34, 5.95, 18.78], [-5.65, 7.93, 19.8], [0.59, 3.97, 20.83], [-6.11, 5.95, 22.65], [1.05, 1.98, 23.67], [2.83, 3.98, 24.68], [-8.41, 5.91, 26.47], [-5.77, 7.87, 27.34], [0.71, 3.87, 28.47], [2.75, 5.84, 7.13], [1.07, 7.85, 8.05], [-1.65, 3.88, 9.16], [0.57, 5.94, 11.05], [-1.18, 1.98, 12.07], [-3.87, 3.97, 13.09], [2.83, 5.95, 14.91], [1.05, 7.93, 15.94], [-1.64, 3.97, 16.96], [0.59, 5.95, 18.78], [-1.18, 1.98, 19.8], [-3.87, 3.97, 20.83], [2.83, 5.95, 22.65], [1.05, 7.93, 23.67], [-1.6, 3.96, 24.66], [0.59, 6.01, 26.67], [-1.22, 1.91, 27.64], [-3.86, 4.05, 28.42], [-1.24, 5.6, 48.89], [-0.92, 7.63, 47.91], [-0.01, 4.73, 47.82], [1.38, 6.04, 48.02], [1.28, 3.89, 46.63], [-0.91, 5.32, 46.37], [1.27, 6.11, 45.15], [-2.1, 6.13, 45.18], [-1.0, 7.63, 45.18], [-1.02, 5.41, 43.78], [1.22, 3.91, 43.87], [-5.45, 10.59, 42.49], [0.14, 4.64, 42.49], [1.25, 6.12, 42.49], [1.25, 3.89, 41.15], [-0.98, 5.38, 41.15], [1.25, 6.12, 39.81], [-6.56, 9.1, 39.81], [-5.45, 10.59, 39.81], [-0.98, 5.38, 38.46], [1.25, 3.89, 38.47], [-5.45, 10.59, 37.12], [0.14, 4.64, 37.12], [1.25, 6.12, 37.12], [1.2, 3.9, 35.72], [-1.04, 5.4, 35.84], [1.26, 6.11, 34.44], [-6.56, 9.1, 34.42], [3.45, 4.66, 34.44], [-0.88, 5.33, 33.25], [1.31, 3.88, 32.94], [-5.41, 10.62, 31.67], [-0.01, 4.73, 31.77], [1.37, 6.04, 31.6], [-1.27, 5.58, 30.73], [-5.7, 8.58, 48.89], [-5.38, 10.61, 47.91], [-4.48, 7.71, 47.82], [-3.09, 9.01, 48.02], [-3.19, 6.87, 46.63], [-5.38, 8.3, 46.37], [-3.2, 9.08, 45.15], [-6.57, 9.1, 45.18], [3.46, 4.65, 45.18], [-5.49, 8.38, 43.78], [-3.25, 6.88, 43.87], [-0.98, 7.61, 42.49], [-4.33, 7.61, 42.49], [-3.22, 9.1, 42.49], [-3.21, 6.87, 41.15], [-5.45, 8.35, 41.15], [-3.21, 9.1, 39.81], [-2.1, 6.12, 39.81], [-0.98, 7.61, 39.81], [-5.45, 8.35, 38.46], [-3.21, 6.87, 38.47], [-0.98, 7.61, 37.12], [-4.33, 7.61, 37.12], [-3.22, 9.1, 37.12], [-3.26, 6.88, 35.73], [-5.51, 8.38, 35.84], [-3.18, 9.08, 34.45], [-2.09, 6.13, 34.43], [-1.0, 7.63, 34.46], [-5.34, 8.33, 33.26], [-3.15, 6.88, 32.96], [-0.95, 7.63, 31.61], [-4.45, 7.71, 31.82], [-3.09, 9.02, 31.57], [-5.66, 8.54, 30.74], [-3.47, 2.63, 48.89], [-3.15, 4.66, 47.91], [-2.24, 1.76, 47.82], [-0.86, 3.06, 48.02], [-0.96, 0.92, 46.63], [-3.15, 2.35, 46.37], [-0.96, 3.13, 45.15], [-4.34, 3.15, 45.18], [-3.24, 4.65, 45.18], [-3.26, 2.43, 43.78], [-1.02, 0.93, 43.87], [-7.68, 7.61, 42.49], [-2.1, 1.66, 42.49], [-0.98, 3.15, 42.49], [-0.98, 0.92, 41.15], [-3.21, 2.4, 41.15], [-0.98, 3.15, 39.81], [-8.8, 6.12, 39.81], [-7.68, 7.61, 39.81], [-3.21, 2.4, 38.46], [-0.98, 0.92, 38.47], [-7.68, 7.61, 37.12], [-2.1, 1.66, 37.12], [-0.98, 3.15, 37.12], [-1.01, 0.95, 35.73], [-3.25, 2.44, 35.83], [-0.96, 3.13, 34.44], [-8.8, 6.12, 34.42], [-7.69, 7.62, 34.39], [-3.15, 2.34, 33.24], [-0.96, 0.89, 32.95], [-7.63, 7.65, 31.66], [-2.24, 1.75, 31.8], [-0.88, 3.07, 31.66], [-3.44, 2.58, 30.71], [-7.94, 5.6, 48.89], [-7.62, 7.63, 47.91], [-6.71, 4.73, 47.82], [-5.32, 6.04, 48.02], [-5.42, 3.89, 46.63], [-7.61, 5.32, 46.37], [-5.43, 6.11, 45.15], [-8.8, 6.13, 45.18], [1.23, 1.68, 45.18], [-7.72, 5.41, 43.78], [-5.48, 3.91, 43.87], [-3.21, 4.64, 42.49], [-6.56, 4.64, 42.49], [-5.45, 6.12, 42.49], [-5.45, 3.89, 41.15], [-7.68, 5.38, 41.15], [-5.45, 6.12, 39.81], [-4.33, 3.15, 39.81], [-3.22, 4.64, 39.81], [-7.68, 5.38, 38.46], [-5.45, 3.89, 38.47], [-3.21, 4.64, 37.12], [-6.56, 4.64, 37.12], [-5.45, 6.12, 37.12], [-5.48, 3.92, 35.74], [-7.72, 5.41, 35.83], [-5.44, 6.11, 34.45], [-4.34, 3.14, 34.43], [-3.24, 4.65, 34.4], [-7.63, 5.3, 33.23], [-5.43, 3.86, 32.97], [-3.17, 4.66, 31.73], [-6.7, 4.73, 31.8], [-5.33, 6.05, 31.69], [-7.87, 5.61, 30.71]], "largest_force_eV_per_A": 0.083}, "notes_on_the_results": {"warnings": ["LaAlO₃'s bare levels, and so the dipole, are those of its partly filled plane, and may be far from a real surface's. So may the line-up, where the crystals hardly bond."]}, "run_times": ["structure search with the learned potential PET-MAD and D3 (194 atoms): 764 s on 16 vCPUs (AMD EPYC).", "r²SCAN+rVV10 potentials and edges of a bulk crystal in our DFT code, 2 runs (3 to 5 atoms): 4 s each on 16 vCPUs (AMD EPYC).", "HSE06 band edges of a bulk crystal in our DFT code, 2 runs (3 to 5 atoms): 5 to 7 s each on 16 vCPUs (AMD EPYC).", "r²SCAN+rVV10 relaxation of a slab in our DFT code, 3 runs (54 to 194 atoms): 41 to 1,004 s each on 16 vCPUs (AMD EPYC, Intel Xeon).", "r²SCAN+rVV10 single point of a slab in our DFT code, 3 runs (54 to 194 atoms): 42 to 372 s each on 16 vCPUs (AMD EPYC)."]}